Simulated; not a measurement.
{"series": "Adsorption of BF3 on β-Si₃N₄(0001)", "what_changes": "how the surface is ended", "about": "These values are gathered from the members' own records, and the series may have further members that aren't given here. A pair of members is compared in the methods that have both. The methods disagree on it if two put it in opposite orders, each by more than any stated margin, and it's otherwise too close to tell if one is within that margin. Signs are counted likewise. A percentage is null where the mean size is within the margin. Agreement between methods doesn't show that they're right.", "quantities": [{"quantity": "adsorption energy, in eV", "methods_and_checks": ["Plane-wave PAW DFT, with one adsorbate in a periodic slab's cell. A learned potential proposed the poses, r²SCAN+rVV10 relaxed the best, and the other functionals took its lowest structure, which they relaxed again on metals and left as it was elsewhere, so another form may be lower in them. Each value is for the lowest structure found in which the adsorbate stays whole, counted from the clean slab and the free adsorbate, and is negative for binding. A member that reacted in every start, or in effect in its lowest structure, is missing. Reactions weren't searched for and no barrier was calculated, so a member with no remark on a lower product may be only metastable too. Members can also differ in their cell, as each one's coverage shows, and unlike surfaces in their slab's thickness and in how fully they're ended."], "members": [{"member": "bare β-Si₃N₄(0001)", "note": "0.7 per nm²; no bond to the surface; counted from a metastable form of the clean slab; the search also met a lower product of a reaction, at -4.35 eV in r²SCAN+rVV10; its class is unchecked against measurements", "r²SCAN+rVV10": -0.42, "rev-vdW-DF2": -0.33, "RPBE-D3": -0.3, "HSE06-D3": -0.38, "ωB97M-V": -0.43}, {"member": "β-Si₃N₄(0001) with 6.0 F and 6.0 NH per nm²", "note": "0.7 per nm²; no bond to the surface; its class is unchecked against measurements", "r²SCAN+rVV10": -0.39, "rev-vdW-DF2": -0.26, "RPBE-D3": -0.22, "HSE06-D3": -0.28, "ωB97M-V": -0.35}, {"member": "β-Si₃N₄(0001) with 6.0 NH₂ and 6.0 NH per nm²", "note": "0.7 per nm²; B bonded to the surface's N at 1.62 Å, hydrogen-bonded; its class is unchecked against measurements", "r²SCAN+rVV10": -1.49, "rev-vdW-DF2": -1.34, "RPBE-D3": -1.31, "HSE06-D3": -1.44, "ωB97M-V": -1.44}, {"member": "β-Si₃N₄(0001) with 6.0 OH and 6.0 NH per nm²", "note": "0.7 per nm²; B bonded to the surface's O at 1.49 Å, hydrogen-bonded, with 1 O–H bond of the slab opened; counted from a metastable form of the clean slab; its class is unchecked against measurements", "r²SCAN+rVV10": -0.91, "rev-vdW-DF2": -0.71, "RPBE-D3": -0.49, "HSE06-D3": -0.76, "ωB97M-V": -0.87}], "agreement": {"margin": 0.05, "all methods": {"on_each_member's_sign": {"agree": 4, "disagree": 0}, "on_each_pair's_order": {"agree": 5, "disagree": 0, "too_close_to_tell": 1}}, "rev-vdW-DF2 against r²SCAN+rVV10": {"on_each_member's_sign": {"agree": 4, "disagree": 0}, "on_each_pair's_order": {"agree": 5, "disagree": 0, "too_close_to_tell": 1}, "mean_difference": 0.142, "mean_absolute_difference_as_percent_of_the_mean_size": 17.8, "mean_absolute_difference_in_changes_between_members_as_percent_of_their_mean_size": 9.2}, "RPBE-D3 against r²SCAN+rVV10": {"on_each_member's_sign": {"agree": 4, "disagree": 0}, "on_each_pair's_order": {"agree": 5, "disagree": 0, "too_close_to_tell": 1}, "mean_difference": 0.223, "mean_absolute_difference_as_percent_of_the_mean_size": 27.7, "mean_absolute_difference_in_changes_between_members_as_percent_of_their_mean_size": 24.0}, "HSE06-D3 against r²SCAN+rVV10": {"on_each_member's_sign": {"agree": 4, "disagree": 0}, "on_each_pair's_order": {"agree": 5, "disagree": 0, "too_close_to_tell": 1}, "mean_difference": 0.0875, "mean_absolute_difference_as_percent_of_the_mean_size": 10.9, "mean_absolute_difference_in_changes_between_members_as_percent_of_their_mean_size": 10.3}, "ωB97M-V against r²SCAN+rVV10": {"on_each_member's_sign": {"agree": 4, "disagree": 0}, "on_each_pair's_order": {"agree": 5, "disagree": 0, "too_close_to_tell": 1}, "mean_difference": 0.03, "mean_absolute_difference_as_percent_of_the_mean_size": 4.4, "mean_absolute_difference_in_changes_between_members_as_percent_of_their_mean_size": 4.7}}}]}